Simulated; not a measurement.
{"series": "Selective deposition: MoCl₅ [molybdenum pentachloride] on a layer of MeSO₃H [methanesulfonic acid] on each surface", "what_changes": "the surface", "about": "These values are gathered from the members' own records, and the series may have further members that aren't given here. A pair of members is compared in the methods that have both. The methods disagree on it if two put it in opposite orders, each by more than any stated margin, and it's otherwise too close to tell if one is within that margin. Signs are counted likewise. A percentage is null where the mean size is within the margin. Agreement between methods doesn't show that they're right.", "quantities": [{"quantity": "the whole precursor's adsorption energy on the full layer, in eV", "methods_and_checks": ["Plane-wave PAW DFT on slabs in the DFT code. Learned potentials proposed the structures, r²SCAN+rVV10 converged them, and any other method is a single point on those. Energies have no zero-point terms. Each member has the fastest of its searched reactions, by transition-state theory at 250 °C and 10 Pa, so the sort can change along the series. A product can fall back until its by-product leaves, or until a further step uses it up, which is assumed to take a second. An H atom that splits off an arriving molecule on a metal is assumed not to return. The layer is one packing in a small periodic cell, on an ideal slab, and a missing molecule repeats in every cell. A real layer has a range of gaps, and boundaries and dirt, and can spread aside to make room. A co-reactant can also change it, as by hydrolysing a silane's remaining ligands. So these numbers don't say whether a real film grows. No barrier in a layer has been checked against a measurement. Forty cases on layers were searched again, from another seed and with twice the effort. In r²SCAN+rVV10, 76 bound states moved by 0.06 eV on average (5% of the binding), and three were lower by 0.2 to 0.9 eV. 126 reactions' tops moved by 0.15 eV (13% of their mean distance from the gas's level): 12 were lower by 0.2 to 1.3 eV, and 14 higher by 0.2 to 1.0. So the fastest rate at 250 °C moved over a hundredfold on 17 of 75 faces. Both searches share their potentials and their rules for sites, and can miss the same path. These are calculated steps on ideal slabs, and no forecast of whether or where a film grows, even where the methods agree. A rule that we built on such steps called 22 of 50 published cases of selective deposition rightly (44%), where always saying “no selectivity” gets 25."], "members": [{"member": "amorphous Si₃N₄ with 4.3 NH₂ and 4.3 NH per nm²", "r²SCAN+rVV10": -0.82, "rev-vdW-DF2": -0.66, "optB88-vdW": -0.89, "HSE06-D3(BJ)": -0.89}, {"member": "bare Mo(110)", "note": "It's held by a transfer of charge, with no bond, and so this depends on its coverage.", "r²SCAN+rVV10": -2.03, "rev-vdW-DF2": -1.66, "optB88-vdW": -1.88}, {"member": "bare TiN(100)", "note": "It's held by a transfer of charge, with no bond, and so this depends on its coverage.", "r²SCAN+rVV10": -1.07, "rev-vdW-DF2": -0.81, "optB88-vdW": -1.03}]}, {"quantity": "the energy of the fastest reaction's top on the full layer, from the reactants, in eV", "methods_and_checks": ["Plane-wave PAW DFT on slabs in the DFT code. Learned potentials proposed the structures, r²SCAN+rVV10 converged them, and any other method is a single point on those. Energies have no zero-point terms. Each member has the fastest of its searched reactions, by transition-state theory at 250 °C and 10 Pa, so the sort can change along the series. A product can fall back until its by-product leaves, or until a further step uses it up, which is assumed to take a second. An H atom that splits off an arriving molecule on a metal is assumed not to return. The layer is one packing in a small periodic cell, on an ideal slab, and a missing molecule repeats in every cell. A real layer has a range of gaps, and boundaries and dirt, and can spread aside to make room. A co-reactant can also change it, as by hydrolysing a silane's remaining ligands. So these numbers don't say whether a real film grows. No barrier in a layer has been checked against a measurement. Forty cases on layers were searched again, from another seed and with twice the effort. In r²SCAN+rVV10, 76 bound states moved by 0.06 eV on average (5% of the binding), and three were lower by 0.2 to 0.9 eV. 126 reactions' tops moved by 0.15 eV (13% of their mean distance from the gas's level): 12 were lower by 0.2 to 1.3 eV, and 14 higher by 0.2 to 1.0. So the fastest rate at 250 °C moved over a hundredfold on 17 of 75 faces. Both searches share their potentials and their rules for sites, and can miss the same path. These are calculated steps on ideal slabs, and no forecast of whether or where a film grows, even where the methods agree. A rule that we built on such steps called 22 of 50 published cases of selective deposition rightly (44%), where always saying “no selectivity” gets 25."], "members": [{"member": "amorphous Si₃N₄ with 4.3 NH₂ and 4.3 NH per nm²", "note": "N–H* + MoCl₅ → N–MoCl₄* + HCl.", "r²SCAN+rVV10": 1.25, "rev-vdW-DF2": 1.47, "optB88-vdW": 1.22, "HSE06-D3(BJ)": 1.11}, {"member": "bare Mo(110)", "note": "[CH₃O₃S]* + MoCl₅ → Cl* + [CH₃O₃S]MoCl₄*, where the inhibitor's group is in square brackets. Its top is a constrained structure, and no saddle. Somewhere on its path other bonds changed too, or an inhibitor was pushed up.", "r²SCAN+rVV10": -0.5, "rev-vdW-DF2": 0.16, "optB88-vdW": -0.08}, {"member": "bare TiN(100)", "note": "[CH₃O₃S]* + MoCl₅ → Cl* + [CH₃O₃S]MoCl₄*, where the inhibitor's group is in square brackets. Its top is a constrained structure, and no saddle.", "r²SCAN+rVV10": 3.34, "rev-vdW-DF2": 3.86, "optB88-vdW": 3.61}]}, {"quantity": "the whole precursor's adsorption energy on the layer with one molecule missing, in eV", "methods_and_checks": ["Plane-wave PAW DFT on slabs in the DFT code. Learned potentials proposed the structures, r²SCAN+rVV10 converged them, and any other method is a single point on those. Energies have no zero-point terms. Each member has the fastest of its searched reactions, by transition-state theory at 250 °C and 10 Pa, so the sort can change along the series. A product can fall back until its by-product leaves, or until a further step uses it up, which is assumed to take a second. An H atom that splits off an arriving molecule on a metal is assumed not to return. The layer is one packing in a small periodic cell, on an ideal slab, and a missing molecule repeats in every cell. A real layer has a range of gaps, and boundaries and dirt, and can spread aside to make room. A co-reactant can also change it, as by hydrolysing a silane's remaining ligands. So these numbers don't say whether a real film grows. No barrier in a layer has been checked against a measurement. Forty cases on layers were searched again, from another seed and with twice the effort. In r²SCAN+rVV10, 76 bound states moved by 0.06 eV on average (5% of the binding), and three were lower by 0.2 to 0.9 eV. 126 reactions' tops moved by 0.15 eV (13% of their mean distance from the gas's level): 12 were lower by 0.2 to 1.3 eV, and 14 higher by 0.2 to 1.0. So the fastest rate at 250 °C moved over a hundredfold on 17 of 75 faces. Both searches share their potentials and their rules for sites, and can miss the same path. These are calculated steps on ideal slabs, and no forecast of whether or where a film grows, even where the methods agree. A rule that we built on such steps called 22 of 50 published cases of selective deposition rightly (44%), where always saying “no selectivity” gets 25."], "members": [{"member": "amorphous Si₃N₄ with 4.3 NH₂ and 4.3 NH per nm²", "r²SCAN+rVV10": -1.1, "rev-vdW-DF2": -0.91, "optB88-vdW": -1.18, "HSE06-D3(BJ)": -1.19}, {"member": "bare Mo(110)", "note": "It's held by a transfer of charge, with no bond, and so this depends on its coverage.", "r²SCAN+rVV10": -2.9, "rev-vdW-DF2": -2.42, "optB88-vdW": -2.69}, {"member": "bare TiN(100)", "note": "It's held by a transfer of charge, with no bond, and so this depends on its coverage.", "r²SCAN+rVV10": -1.61, "rev-vdW-DF2": -1.1, "optB88-vdW": -1.43}]}, {"quantity": "the energy of the fastest reaction's top on the layer with one molecule missing, from the reactants, in eV", "methods_and_checks": ["Plane-wave PAW DFT on slabs in the DFT code. Learned potentials proposed the structures, r²SCAN+rVV10 converged them, and any other method is a single point on those. Energies have no zero-point terms. Each member has the fastest of its searched reactions, by transition-state theory at 250 °C and 10 Pa, so the sort can change along the series. A product can fall back until its by-product leaves, or until a further step uses it up, which is assumed to take a second. An H atom that splits off an arriving molecule on a metal is assumed not to return. The layer is one packing in a small periodic cell, on an ideal slab, and a missing molecule repeats in every cell. A real layer has a range of gaps, and boundaries and dirt, and can spread aside to make room. A co-reactant can also change it, as by hydrolysing a silane's remaining ligands. So these numbers don't say whether a real film grows. No barrier in a layer has been checked against a measurement. Forty cases on layers were searched again, from another seed and with twice the effort. In r²SCAN+rVV10, 76 bound states moved by 0.06 eV on average (5% of the binding), and three were lower by 0.2 to 0.9 eV. 126 reactions' tops moved by 0.15 eV (13% of their mean distance from the gas's level): 12 were lower by 0.2 to 1.3 eV, and 14 higher by 0.2 to 1.0. So the fastest rate at 250 °C moved over a hundredfold on 17 of 75 faces. Both searches share their potentials and their rules for sites, and can miss the same path. These are calculated steps on ideal slabs, and no forecast of whether or where a film grows, even where the methods agree. A rule that we built on such steps called 22 of 50 published cases of selective deposition rightly (44%), where always saying “no selectivity” gets 25."], "members": [{"member": "amorphous Si₃N₄ with 4.3 NH₂ and 4.3 NH per nm²", "note": "N–H* + MoCl₅ → N–MoCl₄* + HCl. Somewhere on its path other bonds changed too, or an inhibitor was pushed up.", "r²SCAN+rVV10": -0.37, "rev-vdW-DF2": -0.17, "optB88-vdW": -0.41, "HSE06-D3(BJ)": -0.69}, {"member": "bare Mo(110)", "note": "[CH₃O₃S]* + MoCl₅ → Cl* + [CH₃O₃S]MoCl₄*, where the inhibitor's group is in square brackets. Its top is a constrained structure, and no saddle.", "r²SCAN+rVV10": -1.09, "rev-vdW-DF2": -0.53, "optB88-vdW": -0.83}, {"member": "bare TiN(100)", "note": "MoCl₅ → MoCl₄* + Cl*. Its top is a constrained structure, and no saddle.", "r²SCAN+rVV10": -1.21, "rev-vdW-DF2": -0.63, "optB88-vdW": -0.97}]}]}